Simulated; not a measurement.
{"material": "Pnma Ni₂Si(001) on Pca2₁ HfO₂(110)", "family": "metals on semiconductors and insulators", "design": {"substrate": "HfO2 Pca2_1", "film": "Ni2Si", "fit": 1}, "method": "One abrupt interface between two stoichiometric slabs in vacuum, at 0 K, with the film strained to the substrate. Indices are on the axes of each space group's standard setting. Each crystal was relaxed beforehand in r²SCAN+rVV10 in VASP. The learned potential PET-MAD ranked its faces and endings, and with D3 chose the arrangement, and but for magnetic metals and some other magnets set the film's thinning and inner displacements and each slab's far face, which DFT holds as they are. r²SCAN+rVV10 in our DFT code (PAW, 480 eV, dipole correction) relaxed up to 6 Å on each side of the interface, and the same atoms of each slab alone, for up to three pairs of endings. The values are those of the pair with the highest work of separation less the cost of its two cuts, which is the potential's less what the bare slabs gain in DFT. Band edges are those of the unstrained bulk crystals in HSE06, plus any spin–orbit shift from r²SCAN in VASP, lined up by the atoms' potentials in each slab's middle, and followed to the interface along any field there.", "check_against_measurements": {"summary": "The barriers were compared with published measurements on 249 pairs, whatever face was measured and with a pair's two barriers related by its measured gap, and were 0.45 eV off for electrons and 0.53 for holes (root mean square), with the largest misses on wide gaps. Their differences between two substrates under one metal beat predicting none, though for electrons only narrowly without the gaps of over 5 eV, but those between two metals on one substrate didn't: they were 0.44 eV off against 0.38, though 70% of those measured at 0.2 eV or more had the right sign. The works were compared with those of 62 pairs, mostly from liquid drops on ceramics or glass and then raised by 28% (the median by which the solid metals' calculated surface energies exceed their liquids' measured surface tensions), and were 0.76 J/m² too high on average, most of all on nitrides, SiC and diamond, and their differences were worse than predicting none (1.04 against 0.54 J/m²). The dipole is unchecked. Where two metals' barriers were calculated to differ by 0.65 eV or more, the measured difference was typically a third of that, so a ranking of metals is the calculation's, and may not hold in real contacts. The 25 electron barriers that were calculated at 0.6 eV or less, with 1.5 eV or more for holes, were 0.5 eV too low on average. About a fifth of the library was added after this comparison: most of its magnets, ordered alloys and semimetals, every crystal of over 24 atoms, and those with Pr, Nd or a noble gas. Eleven electron barriers with those metals, seven of them Cr's, were then 0.77 eV off, or 0.43 without Cr on BN, which was 2.2 eV too low. Three more were stopped unfinished.", "properties": {"electron barrier": {"bar": "missed, with an error in a change of substrate of 0.63 eV, against a bar of 0.40 and 1.31 for predicting no change", "least_change_taken_as_resolved": "0.65 eV"}, "hole barrier": {"bar": "missed, with an error in a change of substrate of 0.80 eV, against a bar of 0.40 and 1.71 for predicting no change", "least_change_taken_as_resolved": "0.8 eV"}}, "failed": {"a barrier's change between two metals on one substrate": "an error of 0.44 eV, against a bar of 0.40 and 0.38 for predicting no change", "work of separation": "an error in a change of 1.04 J/m², against a bar of 0.45 and 0.54 for predicting no change"}}, "known_limit": "Against measurements of liquid metals on crystals with a gap, this method's works of separation did worse than predicting no change. They are those of ideal, clean faces, and can be many times the measured ones, above all on diamond, SiC and nitrides.", "warnings": ["Nothing tests how far the two crystals would react in time, or whether this interface could be grown. Other faces, endings or oxygen contents can give very different values."], "substrate": {"formula": "HfO2", "space_group": "Pca2_1", "lattice_lengths_A": [5.223, 5.015, 5.037], "face": "(110)", "cells_in_the_ending": 1, "outer_planes_before_relaxing": "HfO₃, Hf at 0.4 Å, O at 0.9 Å, O at 1.3 Å", "on_the_relaxed_bare_face": "each element's outermost atom lies at a depth of 0.0 Å for O and 0.4 Å for Hf", "hse06_gap_eV": 6.04, "r2scan_rvv10_gap_without_spin_orbit_coupling_eV": 4.95, "spin_orbit_coupling_included": true, "bare_ionisation_energy_eV": 7.11, "bare_electron_affinity_eV": 1.07}, "film": {"formula": "Ni2Si", "space_group": "Pnma", "lattice_lengths_A": [4.913, 3.698, 6.996], "face": "(001)", "cells_in_the_ending": 1, "outer_planes_before_relaxing": "Ni, Si at 0.4 Å, Ni at 1.0 Å, Ni at 1.6 Å", "on_the_relaxed_bare_face": "each element's outermost atom lies at a depth of 0.0 Å for Ni and 0.2 Å for Si", "note": "The lattice lengths are the unstrained crystal's, and the bare levels the strained film's.", "bare_work_function_eV": 4.51}, "fit": "2 cells of Ni₂Si(001) on 1 of HfO₂(110), with [100] along [001], in 36.5 Å² and 108 atoms; the film is strained by +2.5% and −2.1% in the plane and +0.3% along its normal", "values": {"electron_barrier_eV": 1.79, "hole_barrier_eV": 4.25, "work_of_separation_J_per_m2": 2.43, "shortest_distance_across_A": 1.74, "interface_dipole_eV": 1.65}, "standard_errors": {}, "definitions": {"electron_barrier_eV": "The substrate's conduction edge less the Fermi level.", "hole_barrier_eV": "The Fermi level less the substrate's valence edge.", "work_of_separation_J_per_m2": "The energy to part the interface into two relaxed slabs, with the film still strained.", "shortest_distance_across_A": "The shortest distance between an atom of the substrate and one of the film.", "interface_dipole_eV": "How far joining raises the film's levels against the substrate's, from where a common vacuum level puts them."}, "search": ["the learned potential PET-MAD, with D3's dispersion, relaxed 120 placings of 6 pairs of endings, and has a work of separation of 2.64 J/m² for this one", "HfO₂ ends, before relaxing and in one cell of its face, in HfO₃, Hf at 0.4 Å, O at 0.9 Å, O at 1.3 Å", "Ni₂Si ends, before relaxing and in one cell of its face, in Ni, Si at 0.4 Å, Ni at 1.0 Å, Ni at 1.6 Å"], "other_endings": ["in the same DFT with HfO₂ ending in O, Hf₂O at 0.6 Å, O₂ at 0.9 Å, HfO₃ at 2.4 Å, which ranks 0.19 J/m² behind: electron barrier 1.99 eV, hole barrier 4.05 eV, dipole +1.38 eV and work of separation 2.37 J/m², with a bare ionisation energy of 7.17 eV for HfO₂ and Si–O nearest across (its joined cell's furthest atom, of O, moved 0.91 Å)", "in the same DFT with Ni₂Si ending in Si, Ni at 0.4 Å, Ni at 1.2 Å, Si at 1.6 Å, which ranks 0.23 J/m² behind: electron barrier 1.50 eV, hole barrier 4.54 eV, dipole +2.42 eV and work of separation 2.23 J/m², with a bare work function of 4.99 eV for Ni₂Si and Si–O nearest across (its joined cell's furthest atom, of Si, moved 0.31 Å)"], "bonding": "shortest distance across 1.74 Å (Si–O, the film's atom first); contacts within 1.17 times their covalent radii and 0.7 Å of both atoms' shortest: Si–O 5.5 per nm² at 1.74–1.80 Å, Ni–O 5.5 per nm² at 1.89–2.13 Å, Ni–Hf 11.0 per nm² at 2.71–2.86 Å", "structure": {"cell_A": [[5.037, 0.0, 0.0], [0.0, 7.24, 0.0], [0.0, 0.0, 44.8]], "symbols": "O O O Hf Hf O O Hf Hf O O O O O O Hf Hf O O Hf Hf O O O O O O Hf Hf O O Hf Hf O O O O O O Hf Hf O O Hf Hf O O O O O O Hf Hf O O Hf Hf O O O Ni Si Ni Ni Si Ni Ni Si Ni Ni Si Ni Ni Si Ni Ni Si Ni Ni Si Ni Ni Si Ni Ni Si Ni Ni Si Ni Ni Si Ni Ni Si Ni Ni Si Ni Ni Si Ni Ni Si Ni Ni Si Ni", "substrate_atoms": 60, "positions_from_the_learned_potential_A": [[1.21, 3.31, 6.86], [3.4, 0.47, 6.9], [3.82, 3.24, 7.04], [0.03, 4.9, 7.31], [4.98, 1.58, 7.34], [0.85, 6.81, 7.39], [3.27, 5.32, 8.2], [2.53, 3.36, 8.62], [2.54, 7.16, 8.64], [1.27, 1.67, 8.97], [0.75, 4.51, 9.07], [3.82, 1.63, 9.07], [1.26, 6.79, 10.44], [3.22, 3.94, 10.49], [3.78, 6.7, 10.58], [0.02, 1.24, 10.75], [5.02, 5.04, 10.9], [0.7, 3.07, 11.35], [3.21, 1.58, 11.79], [2.52, 6.87, 12.3], [2.52, 3.38, 12.43], [1.26, 5.2, 12.57], [0.69, 0.69, 12.65], [3.78, 5.09, 12.68], [1.26, 3.04, 14.09], [3.21, 0.19, 14.12], [3.78, 2.92, 14.2], [0.0, 4.74, 14.34], [0.0, 1.25, 14.47], [0.69, 6.54, 14.98], [3.21, 5.05, 15.41], [2.52, 3.11, 15.92], [2.52, 6.85, 16.04], [1.26, 1.43, 16.19], [0.69, 4.16, 16.27], [3.78, 1.32, 16.3], [1.26, 6.51, 17.71], [3.21, 3.67, 17.74], [3.78, 6.39, 17.82], [0.0, 0.98, 17.96], [0.0, 4.72, 18.09], [0.71, 2.78, 18.62], [3.26, 1.29, 19.1], [2.52, 6.57, 19.5], [2.52, 3.09, 19.65], [1.25, 4.92, 19.84], [0.75, 0.43, 19.9], [3.77, 4.79, 19.94], [1.29, 2.79, 21.41], [3.28, 7.02, 21.33], [3.79, 2.71, 21.46], [0.02, 4.48, 21.58], [4.98, 0.97, 21.68], [0.73, 6.3, 22.22], [3.38, 4.77, 22.96], [2.53, 2.83, 23.2], [2.46, 6.59, 23.25], [1.12, 1.21, 23.46], [0.82, 4.04, 23.54], [3.62, 1.04, 23.35], [0.21, 6.42, 37.94], [2.9, 6.42, 37.73], [1.64, 0.99, 37.0], [4.11, 0.99, 36.6], [0.36, 6.42, 35.77], [2.72, 6.42, 35.43], [1.06, 0.99, 34.57], [3.38, 0.99, 34.25], [4.64, 6.42, 33.56], [2.13, 6.42, 32.96], [0.84, 0.99, 32.32], [3.59, 0.98, 31.95], [0.21, 6.41, 31.09], [2.96, 6.39, 30.72], [1.67, 0.97, 30.08], [4.2, 0.97, 29.51], [0.39, 6.4, 28.78], [2.69, 6.38, 28.46], [1.04, 0.97, 27.59], [3.41, 0.96, 27.37], [4.68, 6.37, 26.45], [2.03, 6.4, 25.96], [0.9, 1.05, 25.24], [3.64, 0.98, 25.25], [0.21, 2.8, 37.94], [2.9, 2.8, 37.73], [1.64, 4.61, 37.0], [4.11, 4.61, 36.6], [0.36, 2.8, 35.77], [2.72, 2.8, 35.43], [1.06, 4.61, 34.57], [3.38, 4.61, 34.25], [4.64, 2.8, 33.56], [2.13, 2.8, 32.96], [0.84, 4.61, 32.32], [3.59, 4.6, 31.95], [0.21, 2.79, 31.09], [2.96, 2.77, 30.72], [1.66, 4.59, 30.08], [4.19, 4.59, 29.48], [0.42, 2.79, 28.8], [2.72, 2.8, 28.49], [1.05, 4.59, 27.58], [3.4, 4.6, 27.25], [4.71, 2.81, 26.46], [2.15, 2.79, 26.08], [0.83, 4.49, 25.2], [3.49, 4.62, 25.05]], "relaxed_positions_A": [[1.21, 3.31, 6.86], [3.4, 0.47, 6.9], [3.82, 3.24, 7.04], [0.03, 4.9, 7.31], [4.98, 1.58, 7.34], [0.85, 6.81, 7.39], [3.27, 5.32, 8.2], [2.53, 3.36, 8.62], [2.54, 7.16, 8.64], [1.27, 1.67, 8.97], [0.75, 4.51, 9.07], [3.82, 1.63, 9.07], [1.26, 6.79, 10.44], [3.22, 3.94, 10.49], [3.78, 6.7, 10.58], [0.02, 1.24, 10.75], [5.02, 5.04, 10.9], [0.7, 3.07, 11.35], [3.21, 1.58, 11.79], [2.52, 6.87, 12.3], [2.52, 3.38, 12.43], [1.26, 5.2, 12.57], [0.69, 0.69, 12.65], [3.78, 5.09, 12.68], [1.26, 3.04, 14.09], [3.21, 0.19, 14.12], [3.78, 2.92, 14.2], [0.0, 4.74, 14.34], [0.0, 1.25, 14.47], [0.69, 6.54, 14.98], [3.21, 5.05, 15.41], [2.52, 3.11, 15.92], [2.52, 6.85, 16.04], [1.26, 1.43, 16.19], [0.69, 4.16, 16.27], [3.78, 1.32, 16.3], [1.26, 6.51, 17.71], [3.21, 3.67, 17.74], [3.78, 6.39, 17.82], [0.0, 0.98, 17.96], [0.0, 4.72, 18.09], [0.7, 2.78, 18.6], [3.23, 1.29, 19.05], [2.52, 6.58, 19.53], [2.53, 3.08, 19.68], [1.26, 4.91, 19.82], [0.72, 0.42, 19.88], [3.78, 4.78, 19.93], [1.3, 2.78, 21.39], [3.28, 7.03, 21.32], [3.8, 2.69, 21.44], [0.02, 4.46, 21.6], [4.99, 0.97, 21.7], [0.73, 6.28, 22.21], [3.38, 4.76, 22.92], [2.54, 2.81, 23.24], [2.47, 6.58, 23.28], [1.12, 1.2, 23.45], [0.81, 4.01, 23.52], [3.64, 1.02, 23.35], [0.18, 6.43, 37.95], [2.86, 6.43, 37.74], [1.61, 1.0, 37.01], [4.08, 1.0, 36.62], [0.33, 6.43, 35.79], [2.68, 6.43, 35.44], [1.03, 1.0, 34.59], [3.35, 1.0, 34.26], [4.61, 6.42, 33.57], [2.09, 6.43, 32.97], [0.81, 1.0, 32.34], [3.56, 0.98, 31.97], [0.17, 6.42, 31.11], [2.93, 6.4, 30.73], [1.64, 0.97, 30.12], [4.16, 0.97, 29.48], [0.37, 6.4, 28.79], [2.65, 6.39, 28.47], [0.98, 0.97, 27.6], [3.31, 0.96, 27.34], [4.66, 6.37, 26.44], [2.01, 6.4, 25.95], [0.91, 1.05, 25.23], [3.65, 1.0, 25.24], [0.18, 2.81, 37.95], [2.86, 2.81, 37.74], [1.61, 4.62, 37.01], [4.08, 4.62, 36.62], [0.33, 2.81, 35.79], [2.68, 2.81, 35.44], [1.03, 4.62, 34.59], [3.35, 4.62, 34.26], [4.61, 2.8, 33.57], [2.09, 2.81, 32.97], [0.81, 4.62, 32.34], [3.56, 4.6, 31.97], [0.17, 2.8, 31.11], [2.93, 2.78, 30.73], [1.64, 4.6, 30.13], [4.16, 4.6, 29.46], [0.4, 2.79, 28.81], [2.68, 2.8, 28.49], [1.0, 4.6, 27.59], [3.32, 4.61, 27.23], [4.69, 2.84, 26.47], [2.12, 2.8, 26.07], [0.82, 4.5, 25.19], [3.48, 4.63, 25.05]], "largest_force_eV_per_A": 0.011}, "run_times": ["structure search with the learned potential PET-MAD and D3 (108 atoms): 313 s on 16 vCPUs (Intel Xeon).", "r²SCAN+rVV10 potentials and edges of a bulk crystal in our DFT code (12 atoms): 10 s on 16 vCPUs (Intel Xeon).", "HSE06 band edges of a bulk crystal in our DFT code (12 atoms): 11 s on 16 vCPUs (AMD EPYC).", "r²SCAN+rVV10 relaxation of a slab in our DFT code, 7 runs (48 to 108 atoms): 42 to 819 s each on 16 vCPUs (AMD EPYC, Intel Xeon).", "r²SCAN+rVV10 single point of a slab in our DFT code, 7 runs (48 to 108 atoms): 60 to 604 s each on 16 vCPUs (Intel Xeon)."]}